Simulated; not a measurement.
{"material": "Fd-3m Mg₂GeO₄(111) on Pnma SrZnO₂(001)", "family": "junctions of semiconductors and insulators", "design": {"substrate": "SrZnO2", "film": "Mg2GeO4", "fit": 1}, "method": "One abrupt interface between two stoichiometric slabs in vacuum, at 0 K, with the film strained to the substrate. Indices are on the axes of each space group's standard setting. Each crystal was relaxed beforehand in r²SCAN+rVV10 in VASP. The learned potential PET-MAD ranked its faces and endings, and with D3 chose the arrangement, and but for magnetic metals and some other magnets set the film's thinning and inner displacements and each slab's far face, which DFT holds as they are. r²SCAN+rVV10 in our DFT code (PAW, 480 eV, dipole correction) relaxed up to 6 Å on each side of the interface, and the same atoms of each slab alone, for up to three pairs of endings. The values are those of the pair with the highest work of separation less the cost of its two cuts, which is the potential's less what the bare slabs gain in DFT. Band edges are those of the unstrained bulk crystals in HSE06, plus any spin–orbit shift from r²SCAN in VASP, lined up by the atoms' potentials in each slab's middle, and followed to the interface along any field there.", "check_against_measurements": {"summary": "The valence offsets were compared with published measurements on 103 pairs, whatever face was measured, and the conduction offsets on 40, many of them derived from measured gaps. They were 0.91 and 0.93 eV off (root mean square). Half of the valence offsets were within 0.38 eV, but 19 missed by over 1 eV, and the worst by 3.9 eV. Sorted afterwards, those with a face that is said to be made neutral by a partly filled plane, or with a warning of a field, did no better than predicting no change, and those with a gap of over 6 eV were about 1.2 eV off. The work and the dipole are unchecked. About a fifth of the library was added after this comparison: most of its magnets, ordered alloys and semimetals, every crystal of over 24 atoms, and those with Pr, Nd or a noble gas.", "properties": {"valence offset": {"bar": "missed, with a mean error in a change of 0.92 eV, against a bar of 0.35 and 1.76 for predicting no change", "least_change_taken_as_resolved": "0.95 eV"}, "conduction offset": {"bar": "missed, with a mean error in a change of 0.70 eV, against a bar of 0.35 and 1.42 for predicting no change", "least_change_taken_as_resolved": "0.95 eV"}}}, "known_limit": "Our DFT code often warns that a k-mesh, which is shifted off Γ, lacks the crystal's symmetry. For 107 bulk crystals with that warning, the HSE06 gaps were within 0.1 eV of VASP's. Its effect on the slabs is untested.", "warnings": ["Nothing tests how far the two crystals would react in time, or whether this interface could be grown. Other faces, endings or oxygen contents can give very different values."], "caution": "Some of these results are doubtful; see the notes after them.", "substrate": {"formula": "SrZnO2", "space_group": "Pnma", "lattice_lengths_A": [5.791, 3.333, 11.318], "face": "(001)", "cells_in_the_ending": 1, "outer_planes_before_relaxing": "O, SrZn at 1.0 Å, O₂ at 2.4 Å", "on_the_relaxed_bare_face": "each element's outermost atom lies at a depth of 0.0 Å for O, 0.7 Å for Zn and 1.0 Å for Sr", "hse06_gap_eV": 3.86, "r2scan_rvv10_gap_without_spin_orbit_coupling_eV": 2.74, "spin_orbit_coupling_included": true, "bare_ionisation_energy_eV": 6.43, "bare_electron_affinity_eV": 2.57}, "film": {"formula": "Mg2GeO4", "space_group": "Fd-3m", "lattice_lengths_A": [8.221, 8.221, 8.221], "face": "(111)", "cells_in_the_ending": 2, "outer_planes_before_relaxing": "O₃, Mg₆ at 1.2 Å, O₈ at 2.4 Å, Ge₂ at 3.0 Å", "on_the_relaxed_bare_face": "each element's outermost atom lies at a depth of 0.0 Å for O, 0.9 Å for Mg and 3.0 Å for Ge", "note": "The lattice lengths are the unstrained crystal's, and the bare levels the strained film's.", "hse06_gap_eV": 5.25, "r2scan_rvv10_gap_without_spin_orbit_coupling_eV": 4.12, "spin_orbit_coupling_included": true, "bare_ionisation_energy_eV": 10.02, "bare_electron_affinity_eV": 4.77}, "fit": "2 cells of Mg₂GeO₄(111) on 3 of SrZnO₂(001), with [1-10] along [100], in 57.9 Å² and 208 atoms; the film is strained by −0.4% and −0.7% in the plane and +0.4% along its normal", "values": {"valence_offset_eV": -1.42, "conduction_offset_eV": -0.03, "work_of_separation_J_per_m2": 2.78, "shortest_distance_across_A": 1.96, "interface_dipole_eV": 2.18, "alignment": "between types I and II, as the two conduction edges are nearly level"}, "standard_errors": {}, "definitions": {"valence_offset_eV": "The film's valence edge less the substrate's.", "conduction_offset_eV": "The film's conduction edge less the substrate's.", "work_of_separation_J_per_m2": "The energy to part the interface into two relaxed slabs, with the film still strained.", "shortest_distance_across_A": "The shortest distance between an atom of the substrate and one of the film.", "interface_dipole_eV": "How far joining raises the film's levels against the substrate's, from where a common vacuum level puts them."}, "search": ["the learned potential PET-MAD, with D3's dispersion, relaxed 48 placings of 3 pairs of endings, and has a work of separation of 2.83 J/m² for this one", "SrZnO₂ ends, before relaxing and in one cell of its face, in O, SrZn at 1.0 Å, O₂ at 2.4 Å", "Mg₂GeO₄(111) is made neutral by a partly filled outer plane, and ends, before relaxing and in 2 cells of its face, in O₃, Mg₆ at 1.2 Å, O₈ at 2.4 Å, Ge₂ at 3.0 Å"], "other_endings": ["in the same DFT with Mg₂GeO₄ ending in O₅, Ge₂ at 0.6 Å, Mg₂ at 1.2 Å, Ge₂ at 1.8 Å, which ranks 0.13 J/m² behind: valence offset −0.21 eV, conduction offset +1.19 eV, dipole +3.17 eV and work of separation 2.65 J/m², with a bare ionisation energy of 9.80 eV for Mg₂GeO₄ and Ge–O nearest across (its joined cell's furthest atom, of O, moved 2.90 Å; less sure, for states deep in a bare slab's gap, a rearranged joined cell, a rearranged bare slab and the start of a reaction or of mixing)", "in the same DFT with Mg₂GeO₄ ending in Mg₃, O₈ at 1.2 Å, Ge₂ at 1.8 Å, Mg₂ at 2.4 Å, which ranks 0.83 J/m² behind: valence offset −0.88 eV, conduction offset +0.52 eV, dipole −1.67 eV and work of separation 2.02 J/m², with a bare ionisation energy of 5.64 eV for Mg₂GeO₄ and Mg–O nearest across (its joined cell's furthest atom, of Mg, moved 2.59 Å; less sure, for a rearranged joined cell, a rearranged bare slab and the start of a reaction or of mixing)"], "bonding": "shortest distance across 1.96 Å (Mg–O, the film's atom first); contacts within 1.17 times their covalent radii and 0.7 Å of both atoms' shortest: Mg–O 6.9 per nm² at 1.96–2.19 Å, O–Zn 1.7 per nm² at 1.99 Å, O–Sr 6.9 per nm² at 2.36–2.64 Å, Mg–Zn 1.7 per nm² at 2.74 Å, Mg–Sr 1.7 per nm² at 3.03 Å", "structure": {"cell_A": [[0.0, 5.791, 0.0], [-9.999, 0.0, 0.0], [0.0, 0.0, 56.0]], "symbols": "O Zn Sr O O Sr Zn O O Zn Sr O O Sr Zn O O Zn Sr O O Sr Zn O O Zn Sr O O Sr Zn O O Zn Sr O O Sr Zn O O Zn Sr O O Sr Zn O O Zn Sr O O Sr Zn O O Zn Sr O O Sr Zn O O Zn Sr O O Sr Zn O O Zn Sr O O Sr Zn O O Zn Sr O O Sr Zn O O Zn Sr O O Sr Zn O O O O O O Ge Ge Mg Mg Ge Ge O O O O O O O O Mg Mg Mg Mg Mg Mg O O O O O O O O Ge Ge Mg Mg Ge Ge O O O O O O O O Mg Mg Mg Mg Mg Mg O O O O O O O O Ge Ge Mg Mg Ge Ge O O O O O O O O Mg Mg Mg Mg Mg Mg O O O O O O O O Ge Ge Mg Mg Ge Ge O O O O O O O O Mg Mg Mg Mg Mg Mg O O O", "substrate_atoms": 96, "positions_from_the_learned_potential_A": [[-4.17, 4.41, 7.47], [-5.83, 3.94, 8.17], [-4.17, 0.88, 8.43], [-5.83, 2.44, 9.47], [-5.83, 5.42, 9.8], [-4.17, 3.9, 10.91], [-5.83, 1.1, 11.03], [-4.16, 1.49, 12.01], [-5.83, 4.29, 12.9], [-4.17, 4.61, 13.91], [-5.83, 1.78, 13.93], [-4.17, 0.29, 15.18], [-4.17, 3.19, 15.36], [-5.83, 4.68, 16.61], [-4.17, 1.71, 16.63], [-5.83, 1.39, 17.64], [-4.17, 4.4, 18.56], [-5.83, 4.08, 19.57], [-4.17, 1.11, 19.59], [-5.83, 2.61, 20.84], [-5.83, 5.5, 21.02], [-4.17, 4.01, 22.27], [-5.83, 1.18, 22.29], [-4.17, 1.5, 23.3], [-5.84, 4.29, 24.21], [-4.2, 4.68, 25.25], [-5.84, 1.82, 25.28], [-4.25, 0.36, 26.54], [-4.19, 3.24, 26.65], [-5.84, 4.72, 27.97], [-4.09, 1.85, 28.01], [-7.65, 0.19, 29.37], [-0.83, 4.41, 7.47], [-2.5, 3.94, 8.17], [-0.83, 0.88, 8.43], [-2.5, 2.44, 9.47], [-2.5, 5.42, 9.8], [-0.83, 3.9, 10.91], [-2.5, 1.1, 11.03], [-0.83, 1.49, 12.01], [-2.5, 4.29, 12.9], [-0.83, 4.61, 13.91], [-2.5, 1.78, 13.93], [-0.83, 0.29, 15.18], [-0.83, 3.19, 15.36], [-2.5, 4.68, 16.61], [-0.83, 1.71, 16.63], [-2.5, 1.39, 17.64], [-0.83, 4.4, 18.56], [-2.5, 4.08, 19.57], [-0.83, 1.11, 19.59], [-2.5, 2.61, 20.84], [-2.5, 5.5, 21.02], [-0.83, 4.01, 22.27], [-2.5, 1.18, 22.29], [-0.83, 1.5, 23.3], [-2.52, 4.37, 24.23], [-0.83, 4.69, 25.19], [-2.52, 1.85, 25.26], [-0.76, 0.38, 26.48], [-0.85, 3.2, 26.57], [-2.44, 4.84, 27.76], [-0.94, 1.85, 28.02], [-2.51, 1.38, 28.97], [-7.5, 4.41, 7.47], [-9.16, 3.94, 8.17], [-7.5, 0.88, 8.43], [-9.17, 2.44, 9.47], [-9.17, 5.42, 9.8], [-7.5, 3.9, 10.91], [-9.16, 1.1, 11.03], [-7.5, 1.49, 12.01], [-9.17, 4.29, 12.9], [-7.5, 4.61, 13.91], [-9.17, 1.78, 13.93], [-7.5, 0.29, 15.18], [-7.5, 3.19, 15.36], [-9.17, 4.68, 16.61], [-7.5, 1.71, 16.63], [-9.17, 1.39, 17.64], [-7.5, 4.4, 18.56], [-9.17, 4.08, 19.57], [-7.5, 1.11, 19.59], [-9.17, 2.61, 20.84], [-9.17, 5.5, 21.02], [-7.5, 4.01, 22.27], [-9.17, 1.18, 22.29], [-7.5, 1.5, 23.3], [-9.14, 4.3, 24.23], [-7.46, 4.61, 25.22], [-9.18, 1.81, 25.22], [-7.51, 0.3, 26.44], [-7.44, 3.11, 26.78], [-9.15, 4.59, 27.75], [-7.73, 1.59, 27.99], [-9.35, 2.19, 29.15], [-9.99, 2.99, 48.53], [-2.42, 5.5, 48.5], [-5.31, 4.93, 48.29], [-7.04, 2.18, 48.45], [-3.25, 2.79, 48.17], [-3.63, 4.53, 47.82], [-8.49, 2.71, 47.75], [-0.74, 4.7, 47.86], [-5.34, 1.85, 47.52], [-6.5, 4.77, 46.95], [-2.15, 1.99, 46.84], [-1.13, 0.55, 46.36], [-8.26, 4.53, 47.12], [-1.25, 3.45, 46.21], [-6.02, 3.27, 46.16], [-3.7, 1.76, 46.01], [-6.15, 0.5, 46.15], [-3.71, 4.73, 46.04], [-8.69, 2.01, 46.08], [-4.56, 0.41, 44.92], [-2.03, 4.87, 45.02], [-4.48, 3.27, 44.91], [-9.63, 3.35, 44.95], [-7.01, 1.93, 45.0], [-9.59, 0.58, 45.04], [-0.35, 4.86, 43.82], [-5.39, 1.88, 43.75], [-2.84, 3.38, 43.75], [-5.38, 4.77, 43.75], [-2.85, 0.45, 43.75], [-7.9, 0.44, 43.84], [-0.39, 1.92, 43.77], [-7.9, 3.39, 43.81], [-7.05, 4.81, 43.18], [-2.05, 1.91, 43.18], [-3.71, 4.81, 42.59], [-8.71, 1.92, 42.59], [-0.37, 4.81, 42.0], [-5.37, 1.92, 42.0], [-4.56, 0.46, 41.4], [-2.03, 4.81, 41.39], [-4.54, 3.38, 41.41], [-9.56, 3.36, 41.4], [-7.03, 1.91, 41.39], [-9.54, 0.48, 41.41], [-7.05, 4.81, 41.4], [-2.05, 1.91, 41.4], [-7.88, 0.47, 40.21], [-5.38, 4.81, 40.21], [-7.88, 3.36, 40.21], [-2.88, 3.36, 40.21], [-0.38, 1.92, 40.21], [-2.88, 0.47, 40.21], [-3.7, 4.82, 39.02], [-8.7, 1.92, 39.02], [-6.2, 3.37, 39.02], [-8.72, 4.82, 39.03], [-6.21, 0.46, 39.01], [-1.2, 0.47, 39.02], [-3.72, 1.92, 39.03], [-1.21, 3.35, 39.01], [-0.38, 4.81, 38.42], [-5.38, 1.91, 38.42], [-7.04, 4.81, 37.83], [-2.04, 1.92, 37.83], [-3.7, 4.81, 37.24], [-8.7, 1.92, 37.24], [-7.89, 0.46, 36.64], [-5.37, 4.81, 36.63], [-7.88, 3.38, 36.64], [-2.89, 3.36, 36.64], [-0.37, 1.91, 36.63], [-2.88, 0.48, 36.64], [-0.39, 4.81, 36.63], [-5.39, 1.91, 36.63], [-1.21, 0.47, 35.45], [-8.71, 4.81, 35.45], [-1.21, 3.36, 35.45], [-6.21, 3.36, 35.45], [-3.71, 1.92, 35.45], [-6.21, 0.47, 35.45], [-7.04, 4.8, 34.22], [-2.05, 1.92, 34.26], [-9.55, 3.36, 34.21], [-2.02, 4.82, 34.29], [-9.54, 0.47, 34.23], [-4.55, 0.49, 34.3], [-7.04, 1.91, 34.23], [-4.56, 3.35, 34.27], [-3.71, 4.82, 33.76], [-8.71, 1.91, 33.62], [-0.37, 4.85, 33.02], [-5.39, 1.89, 33.05], [-7.05, 4.77, 32.44], [-2.05, 1.93, 32.49], [-1.2, 0.54, 31.83], [-8.7, 4.78, 31.8], [-1.29, 3.38, 31.85], [-6.26, 3.32, 31.78], [-3.7, 1.92, 31.86], [-6.14, 0.38, 31.86], [-3.71, 4.84, 32.03], [-8.7, 1.89, 31.83], [-4.44, 0.51, 30.65], [-2.15, 4.92, 30.77], [-4.54, 3.39, 30.78], [-9.68, 3.34, 30.69], [-7.02, 1.66, 30.64], [-9.46, 0.46, 30.46], [-0.58, 4.82, 29.63], [-5.37, 1.99, 29.53], [-3.93, 4.75, 29.58]], "relaxed_positions_A": [[-4.17, 4.41, 7.47], [-5.83, 3.94, 8.17], [-4.17, 0.88, 8.43], [-5.83, 2.44, 9.47], [-5.83, 5.42, 9.8], [-4.17, 3.9, 10.91], [-5.83, 1.1, 11.03], [-4.16, 1.49, 12.01], [-5.83, 4.29, 12.9], [-4.17, 4.61, 13.91], [-5.83, 1.78, 13.93], [-4.17, 0.29, 15.18], [-4.17, 3.19, 15.36], [-5.83, 4.68, 16.61], [-4.17, 1.71, 16.63], [-5.83, 1.39, 17.64], [-4.17, 4.4, 18.56], [-5.83, 4.08, 19.57], [-4.17, 1.11, 19.59], [-5.83, 2.61, 20.84], [-5.83, 5.5, 21.02], [-4.17, 4.01, 22.27], [-5.83, 1.18, 22.29], [-4.17, 1.5, 23.3], [-5.84, 4.28, 24.21], [-4.2, 4.67, 25.24], [-5.84, 1.81, 25.27], [-4.25, 0.36, 26.53], [-4.18, 3.23, 26.65], [-5.83, 4.71, 27.97], [-4.1, 1.85, 28.02], [-7.65, 0.19, 29.37], [-0.83, 4.41, 7.47], [-2.5, 3.94, 8.17], [-0.83, 0.88, 8.43], [-2.5, 2.44, 9.47], [-2.5, 5.42, 9.8], [-0.83, 3.9, 10.91], [-2.5, 1.1, 11.03], [-0.83, 1.49, 12.01], [-2.5, 4.29, 12.9], [-0.83, 4.61, 13.91], [-2.5, 1.78, 13.93], [-0.83, 0.29, 15.18], [-0.83, 3.19, 15.36], [-2.5, 4.68, 16.61], [-0.83, 1.71, 16.63], [-2.5, 1.39, 17.64], [-0.83, 4.4, 18.56], [-2.5, 4.08, 19.57], [-0.83, 1.11, 19.59], [-2.5, 2.61, 20.84], [-2.5, 5.5, 21.02], [-0.83, 4.01, 22.27], [-2.5, 1.18, 22.29], [-0.83, 1.5, 23.3], [-2.52, 4.36, 24.22], [-0.82, 4.68, 25.19], [-2.51, 1.84, 25.25], [-0.75, 0.37, 26.47], [-0.85, 3.2, 26.57], [-2.43, 4.83, 27.76], [-0.91, 1.84, 28.01], [-2.49, 1.4, 28.93], [-7.5, 4.41, 7.47], [-9.16, 3.94, 8.17], [-7.5, 0.88, 8.43], [-9.17, 2.44, 9.47], [-9.17, 5.42, 9.8], [-7.5, 3.9, 10.91], [-9.16, 1.1, 11.03], [-7.5, 1.49, 12.01], [-9.17, 4.29, 12.9], [-7.5, 4.61, 13.91], [-9.17, 1.78, 13.93], [-7.5, 0.29, 15.18], [-7.5, 3.19, 15.36], [-9.17, 4.68, 16.61], [-7.5, 1.71, 16.63], [-9.17, 1.39, 17.64], [-7.5, 4.4, 18.56], [-9.17, 4.08, 19.57], [-7.5, 1.11, 19.59], [-9.17, 2.61, 20.84], [-9.17, 5.5, 21.02], [-7.5, 4.01, 22.27], [-9.17, 1.18, 22.29], [-7.5, 1.5, 23.3], [-9.14, 4.28, 24.23], [-7.47, 4.6, 25.22], [-9.17, 1.8, 25.21], [-7.5, 0.29, 26.43], [-7.43, 3.1, 26.78], [-9.14, 4.59, 27.75], [-7.72, 1.57, 27.99], [-9.33, 2.2, 29.15], [-9.99, 2.99, 48.54], [-2.42, 5.5, 48.51], [-5.32, 4.93, 48.31], [-7.04, 2.17, 48.47], [-3.25, 2.78, 48.18], [-3.63, 4.53, 47.83], [-8.5, 2.71, 47.77], [-0.75, 4.69, 47.87], [-5.34, 1.85, 47.54], [-6.5, 4.77, 46.96], [-2.16, 1.99, 46.85], [-1.14, 0.55, 46.38], [-8.26, 4.53, 47.13], [-1.25, 3.44, 46.23], [-6.02, 3.27, 46.17], [-3.7, 1.75, 46.03], [-6.16, 0.5, 46.17], [-3.71, 4.73, 46.05], [-8.7, 2.01, 46.1], [-4.56, 0.41, 44.93], [-2.03, 4.87, 45.03], [-4.48, 3.27, 44.92], [-9.63, 3.35, 44.96], [-7.02, 1.92, 45.02], [-9.6, 0.58, 45.06], [-0.35, 4.85, 43.84], [-5.39, 1.88, 43.77], [-2.84, 3.37, 43.76], [-5.39, 4.77, 43.77], [-2.85, 0.44, 43.76], [-7.9, 0.44, 43.85], [-0.39, 1.92, 43.79], [-7.9, 3.39, 43.82], [-7.05, 4.81, 43.19], [-2.05, 1.91, 43.19], [-3.71, 4.81, 42.61], [-8.71, 1.91, 42.61], [-0.38, 4.81, 42.02], [-5.38, 1.92, 42.02], [-4.56, 0.46, 41.42], [-2.04, 4.8, 41.41], [-4.55, 3.37, 41.42], [-9.56, 3.36, 41.42], [-7.04, 1.91, 41.41], [-9.55, 0.48, 41.42], [-7.06, 4.81, 41.41], [-2.06, 1.91, 41.41], [-7.88, 0.47, 40.22], [-5.38, 4.81, 40.22], [-7.88, 3.36, 40.22], [-2.88, 3.36, 40.22], [-0.38, 1.91, 40.22], [-2.88, 0.47, 40.22], [-3.71, 4.81, 39.04], [-8.71, 1.92, 39.04], [-6.2, 3.37, 39.03], [-8.72, 4.82, 39.04], [-6.21, 0.45, 39.03], [-1.2, 0.47, 39.03], [-3.72, 1.92, 39.04], [-1.21, 3.35, 39.03], [-0.39, 4.81, 38.43], [-5.39, 1.91, 38.43], [-7.05, 4.81, 37.84], [-2.05, 1.91, 37.84], [-3.71, 4.81, 37.26], [-8.71, 1.92, 37.26], [-7.89, 0.46, 36.65], [-5.37, 4.8, 36.65], [-7.88, 3.37, 36.66], [-2.89, 3.36, 36.65], [-0.37, 1.91, 36.65], [-2.88, 0.48, 36.66], [-0.39, 4.81, 36.65], [-5.39, 1.91, 36.65], [-1.21, 0.47, 35.46], [-8.71, 4.81, 35.46], [-1.22, 3.36, 35.46], [-6.21, 3.36, 35.46], [-3.72, 1.91, 35.46], [-6.22, 0.47, 35.46], [-7.05, 4.8, 34.24], [-2.05, 1.92, 34.27], [-9.55, 3.36, 34.23], [-2.02, 4.82, 34.3], [-9.54, 0.46, 34.25], [-4.56, 0.49, 34.31], [-7.05, 1.91, 34.25], [-4.56, 3.34, 34.28], [-3.72, 4.82, 33.77], [-8.72, 1.91, 33.63], [-0.37, 4.85, 33.03], [-5.39, 1.89, 33.06], [-7.06, 4.76, 32.45], [-2.05, 1.93, 32.5], [-1.2, 0.54, 31.84], [-8.71, 4.78, 31.81], [-1.29, 3.38, 31.87], [-6.27, 3.32, 31.78], [-3.71, 1.92, 31.87], [-6.15, 0.39, 31.87], [-3.71, 4.84, 32.03], [-8.71, 1.89, 31.85], [-4.46, 0.5, 30.67], [-2.14, 4.92, 30.78], [-4.54, 3.38, 30.79], [-9.68, 3.34, 30.71], [-7.03, 1.66, 30.64], [-9.46, 0.45, 30.48], [-0.58, 4.81, 29.63], [-5.38, 1.99, 29.53], [-3.94, 4.76, 29.58]], "largest_force_eV_per_A": 0.038}, "notes_on_the_results": {"warnings": ["Alone, the slab of Mg₂GeO₄ has states deep in its gap, as a face that isn't fully reconstructed does. Its bare levels, the dipole and the work may therefore be far from a real surface's, and so may the line-up where the crystals hardly bond.", "The joined cell has rearranged, moving an atom of O in SrZnO₂ by 2.2 Å and an atom of O in Mg₂GeO₄ by 1.8 Å, and another search could end elsewhere.", "The crystals have begun to react or mix, and the values include that. These atoms have lost at least half of their shortest bonds to their own crystal, and are bonded to the other: 1 O of SrZnO₂ (from Zn to Mg).", "Alone, the slab of Mg₂GeO₄ has rearranged, moving an atom of O by 1.7 Å, much as in the joined cell. Its bare levels are that slab's, and the work is measured against it."]}, "run_times": ["structure search with the learned potential PET-MAD and D3 (208 atoms): 934 s on 16 vCPUs (AMD EPYC).", "r²SCAN+rVV10 potentials and edges of a bulk crystal in our DFT code, 2 runs (14 to 16 atoms): 4 to 10 s each on 16 vCPUs (AMD EPYC, Intel Xeon).", "HSE06 band edges of a bulk crystal in our DFT code, 2 runs (14 to 16 atoms): 8 to 12 s each on 16 vCPUs (AMD EPYC).", "r²SCAN+rVV10 relaxation of a slab in our DFT code, 7 runs (96 to 208 atoms): 113 to 3,097 s each on 16 vCPUs (AMD EPYC, Intel Xeon).", "r²SCAN+rVV10 single point of a slab in our DFT code, 7 runs (96 to 208 atoms): 39 to 311 s each on 16 vCPUs (AMD EPYC, Intel Xeon)."]}